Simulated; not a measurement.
{"series": "Adsorption of the compounds MCl5 on hydroxylated bixbyite Y₂O₃(111), with 3.1 bridging OH per nm²", "what_changes": "the central atom M", "about": "These values are gathered from the members' own records, and the series may have further members that aren't given here. A pair of members is compared in the methods that have both. The methods disagree on it if two put it in opposite orders, each by more than any stated margin, and it's otherwise too close to tell if one is within that margin. Signs are counted likewise. A percentage is null where the mean size is within the margin. Agreement between methods doesn't show that they're right.", "quantities": [{"quantity": "adsorption energy, in eV", "methods_and_checks": ["Plane-wave PAW DFT, with one adsorbate in a periodic slab's cell. A learned potential proposed the poses, r²SCAN+rVV10 relaxed the best, and the other functionals took its lowest structure, which they relaxed again on metals and left as it was elsewhere, so another form may be lower in them. Each value is for the lowest structure found in which the adsorbate stays whole, counted from the clean slab and the free adsorbate, and is negative for binding. A member that reacted in every start, or in effect in its lowest structure, is missing. Reactions weren't searched for and no barrier was calculated, so a member with no remark on a lower product may be only metastable too. Members can also differ in their cell, as each one's coverage shows, and unlike surfaces in their slab's thickness and in how fully they're ended."], "members": [{"member": "MoCl5", "note": "0.5 per nm²; Mo bonded to the surface's O at 1.79 Å, hydrogen-bonded, with 1 Y–O bond of the slab opened; the search also met a lower product of a reaction, at -4.49 eV in r²SCAN+rVV10; its class is unchecked against measurements", "r²SCAN+rVV10": -3.99, "rev-vdW-DF2": -3.49, "RPBE-D3": -3.58, "HSE06-D3": -4.27, "ωB97M-V": -4.14}, {"member": "TaCl5", "note": "0.5 per nm²; Ta bonded to the surface's O at 1.83 Å, with 1 O–H bond of the slab opened; the search also met a lower product of a reaction, at -4.62 eV in r²SCAN+rVV10; its class is unchecked against measurements", "r²SCAN+rVV10": -4.16, "rev-vdW-DF2": -3.63, "RPBE-D3": -3.51, "HSE06-D3": -4.52, "ωB97M-V": -4.34}, {"member": "WCl5", "note": "0.5 per nm²; W bonded to the surface's O at 1.81 Å, hydrogen-bonded, with 1 Y–O bond of the slab opened; the search also met a lower product of a reaction, at -4.87 eV in r²SCAN+rVV10; its class is unchecked against measurements", "r²SCAN+rVV10": -4.13, "rev-vdW-DF2": -3.63, "RPBE-D3": -3.55, "HSE06-D3": -4.45, "ωB97M-V": -4.29}], "agreement": {"margin": 0.05, "all methods": {"on_each_member's_sign": {"agree": 3, "disagree": 0}, "on_each_pair's_order": {"agree": 0, "disagree": 1, "too_close_to_tell": 2}}, "rev-vdW-DF2 against r²SCAN+rVV10": {"on_each_member's_sign": {"agree": 3, "disagree": 0}, "on_each_pair's_order": {"agree": 2, "disagree": 0, "too_close_to_tell": 1}, "mean_difference": 0.51, "mean_absolute_difference_as_percent_of_the_mean_size": 12.5, "mean_absolute_difference_in_changes_between_members_as_percent_of_their_mean_size": 17.6}, "RPBE-D3 against r²SCAN+rVV10": {"on_each_member's_sign": {"agree": 3, "disagree": 0}, "on_each_pair's_order": {"agree": 0, "disagree": 1, "too_close_to_tell": 2}, "mean_difference": 0.547, "mean_absolute_difference_as_percent_of_the_mean_size": 13.4, "mean_absolute_difference_in_changes_between_members_as_percent_of_their_mean_size": 141.2}, "HSE06-D3 against r²SCAN+rVV10": {"on_each_member's_sign": {"agree": 3, "disagree": 0}, "on_each_pair's_order": {"agree": 2, "disagree": 0, "too_close_to_tell": 1}, "mean_difference": -0.32, "mean_absolute_difference_as_percent_of_the_mean_size": 7.8, "mean_absolute_difference_in_changes_between_members_as_percent_of_their_mean_size": 47.1}, "ωB97M-V against r²SCAN+rVV10": {"on_each_member's_sign": {"agree": 3, "disagree": 0}, "on_each_pair's_order": {"agree": 2, "disagree": 0, "too_close_to_tell": 1}, "mean_difference": -0.163, "mean_absolute_difference_as_percent_of_the_mean_size": 4.0, "mean_absolute_difference_in_changes_between_members_as_percent_of_their_mean_size": 17.6}}}]}